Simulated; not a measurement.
{"formula": "Ra2P2S6", "space_group": "P2_1/c", "property": "effective masses", "method": {"name": "r²SCAN+rVV10 without spin–orbit coupling or phonons, as the bare bands' conductivity masses, averaged over each edge's carriers at 300 K", "program": "The DFT code and BoltzTraP2 26.3.1", "known_error": "In our tests against HSE06 with spin–orbit coupling, r²SCAN's mean masses were 8% off for the electrons of 12 semiconductors and 13% off for the holes of nine, which were mostly too light."}, "notes": ["A carrier's mass is the harmonic mean over directions.", "The distance to the next band is the least at one k-point, among the states within 0.1 eV of the edge.", "Coordinates of k are in the reciprocal axes of the conventional cell.", "The remaining notes are on the crystal's structure and ground state.", "Nearly all the compounds of Ra from which the hull is built are copies of like elements' compounds, so a missing competing phase is likelier than usual.", "The gap in r²SCAN+rVV10 is typically 20 to 30% too narrow, by our tests."], "caution": "The crystal's structure or ground state is in some doubt; see the notes after the results.", "structure": {"cell": {"a": 6.87, "b": 7.435, "c": 12.483, "beta": 124.52}, "sites": [["Ra", "4e", 0.2201, 0.0711, 0.2471], ["P", "4e", 0.4739, 0.6218, 0.442], ["S", "4e", 0.2792, 0.7098, 0.973], ["S", "4e", 0.2963, 0.541, 0.2543], ["S", "4e", 0.1992, 0.2804, 0.4858]], "relaxed_in": "r²SCAN+rVV10", "starting_structure": "a guess, made by putting other elements into another crystal's structure, with its cell estimated from like compounds, by learned potentials and a fit to DFT's volumes"}, "values": {"electron_mass_mₑ": 1.0, "electron_masses_by_direction_mₑ": {"at 9° from a": 0.83, "along b": 1.1, "at 9° from the normal to the ab plane": 1.3}, "electron_density_of_states_mass_mₑ": 2.4, "effective_density_of_conduction_states_at_300_K_per_cm3": 9.3e+19, "conduction_bottom_at": "near k = (0.08, 0.39, 0.31)", "distance_to_the_next_conduction_band_eV": 0.0, "hole_mass_mₑ": 2.1, "hole_masses_by_direction_mₑ": {"at 24° from the normal to the bc plane": 1.1, "along b": 2.7, "at 5° from [10−1]": 6.8}, "hole_density_of_states_mass_mₑ": 3.4, "effective_density_of_valence_states_at_300_K_per_cm3": 1.6e+20, "valence_top_at": "Γ", "distance_to_the_next_valence_band_eV": 0.0}, "ground_state": {"method": "r²SCAN+rVV10", "program": "dft", "energy_above_hull_meV_per_atom": 0, "magnetic_order": "none"}, "notes_on_the_results": {"notes": ["The remaining notes are on the crystal's structure and ground state.", "The crystal's relaxation moved far from the starting structure."]}, "run_times": {"this_property": ["r²SCAN+rVV10 single point with band energies, 6 runs (20 atoms, 24 k-points): from 21 s (bands at 33 k-points) to 2.0 min (bands at 320 k-points) on 16 vCPUs (Intel Xeon), summing to 8.2 min.", "r²SCAN+rVV10 single point with band energies (20 atoms, 24 k-points, bands at 1 k-point): 30 s on 4 vCPUs (Intel Xeon).", "BoltzTraP2, band interpolation and Boltzmann transport (20 atoms, 10 bands, 734 irreducible k-points): 14 s on 4 vCPUs (AMD EPYC).", "Together these used 2.2 vCPU-hours."]}}